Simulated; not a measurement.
{"formula": "Sr(BF4)(PF6)", "space_group": "P-62m", "property": "infrared spectrum", "method": {"name": "r²SCAN, from the harmonic vibrations at Γ and the Born charges", "program": "dft", "known_error": "In our tests of r²SCAN on 200 measured infrared and Raman lines of 41 crystals, half of the frequencies were within 1.6% and nine in ten within 7%, soft ones worst, but no intensity was compared with a measurement."}, "notes": ["By symmetry, the optical modes are 11A1′ + 15E″, seen in Raman spectra alone; 11A2″, seen in infrared spectra alone; 23E′, seen in both Raman and infrared spectra; and 6A1″ + 10A2′, seen in neither.", "Only a few kinds of bond are examined in naming a mode's motion, so it may also stretch others.", "The lines are at their harmonic, transverse frequencies, and a negative one is imaginary. Stability away from Γ wasn't calculated. Intensities are areas, averaged over directions and for a mole of the formula as it's written. A relative one has the largest as 100, and is null where symmetry forbids the line. Brackets give the direction of the field that is absorbed. Only the main shares of the kinetic energy are given.", "The remaining notes are on the crystal's structure and ground state.", "The gap of a halide in r²SCAN is typically 25 to 35% too narrow, by our tests."], "caution": "Some of these results are doubtful; see the notes after them.", "values": {"infrared_active_lines": 34, "strongest_line_cm-1": null, "as_calculated_for_the_unstable_structure": {"strongest_line_cm-1": 1048, "its_intensity_km_per_mol": 1439, "total_intensity_km_per_mol": 4989, "highest_polar_longitudinal_frequency_cm-1": 1135, "lines": [{"frequency_cm-1": -39, "symmetry": "A2′", "relative_intensity": null, "raman_active": false, "kinetic_energy": "F 99%"}, {"frequency_cm-1": -30, "symmetry": "E″", "relative_intensity": null, "raman_active": true, "kinetic_energy": "F 100%", "motion": "turns PF₆ groups"}, {"frequency_cm-1": 35, "symmetry": "E″", "relative_intensity": null, "raman_active": true, "kinetic_energy": "F 99%", "motion": "turns PF₆ groups"}, {"frequency_cm-1": 37, "symmetry": "A1″", "relative_intensity": null, "raman_active": false, "kinetic_energy": "F 99%", "motion": "turns PF₆ groups"}, {"frequency_cm-1": 60, "symmetry": "E′ (⊥ c)", "relative_intensity": 0, "raman_active": true, "kinetic_energy": "F 92%", "motion": "turns BF₄ groups"}, {"frequency_cm-1": 67, "symmetry": "A2″ (∥ c)", "relative_intensity": 0, "raman_active": false, "kinetic_energy": "F 91%", "motion": "turns PF₆ groups"}, {"frequency_cm-1": 67, "symmetry": "E′ (⊥ c)", "relative_intensity": 0, "raman_active": true, "kinetic_energy": "F 93%", "motion": "turns PF₆ groups"}, {"frequency_cm-1": 70, "symmetry": "A1′", "relative_intensity": null, "raman_active": true, "kinetic_energy": "F 80%, P 20%", "motion": "shifts PF₆ groups"}, {"frequency_cm-1": 75, "symmetry": "A1″", "relative_intensity": null, "raman_active": false, "kinetic_energy": "F 100%", "motion": "turns BF₄ groups"}, {"frequency_cm-1": 79, "symmetry": "E′ (⊥ c)", "relative_intensity": 0, "raman_active": true, "kinetic_energy": "F 80%, P 15%", "motion": "shifts PF₆ groups"}, {"frequency_cm-1": 79, "symmetry": "A2″ (∥ c)", "relative_intensity": 0, "raman_active": false, "kinetic_energy": "F 56%, Sr 35%"}, {"frequency_cm-1": 80, "symmetry": "E″", "relative_intensity": null, "raman_active": true, "kinetic_energy": "F 96%"}, {"frequency_cm-1": 81, "symmetry": "A2′", "relative_intensity": null, "raman_active": false, "kinetic_energy": "F 86%", "motion": "shifts PF₆ groups"}, {"frequency_cm-1": 86, "symmetry": "E′ (⊥ c)", "relative_intensity": 2, "raman_active": true, "kinetic_energy": "F 56%, Sr 37%"}, {"frequency_cm-1": 93, "symmetry": "E″", "relative_intensity": null, "raman_active": true, "kinetic_energy": "F 83%, P 17%", "motion": "shifts PF₆ groups"}, {"frequency_cm-1": 101, "symmetry": "A2′", "relative_intensity": null, "raman_active": false, "kinetic_energy": "F 97%"}, {"frequency_cm-1": 102, "symmetry": "E″", "relative_intensity": null, "raman_active": true, "kinetic_energy": "F 99%", "motion": "turns BF₄ groups"}, {"frequency_cm-1": 111, "symmetry": "E′ (⊥ c)", "relative_intensity": 0, "raman_active": true, "kinetic_energy": "F 62%, Sr 26%"}, {"frequency_cm-1": 117, "symmetry": "A1″", "relative_intensity": null, "raman_active": false, "kinetic_energy": "Sr 99%"}, {"frequency_cm-1": 119, "symmetry": "A2″ (∥ c)", "relative_intensity": 0, "raman_active": false, "kinetic_energy": "F 90%", "motion": "turns BF₄ groups"}, {"frequency_cm-1": 126, "symmetry": "A2′", "relative_intensity": null, "raman_active": false, "kinetic_energy": "F 86%", "motion": "shifts BF₄ groups"}, {"frequency_cm-1": 128, "symmetry": "E″", "relative_intensity": null, "raman_active": true, "kinetic_energy": "F 93%", "motion": "shifts BF₄ groups"}, {"frequency_cm-1": 137, "symmetry": "A2″ (∥ c)", "relative_intensity": 7, "raman_active": false, "kinetic_energy": "Sr 58%, F 37%"}, {"frequency_cm-1": 138, "symmetry": "E′ (⊥ c)", "relative_intensity": 0, "raman_active": true, "kinetic_energy": "Sr 82%, F 15%"}, {"frequency_cm-1": 168, "symmetry": "E′ (⊥ c)", "relative_intensity": 12, "raman_active": true, "kinetic_energy": "Sr 60%, F 37%"}, {"frequency_cm-1": 171, "symmetry": "A1′", "relative_intensity": null, "raman_active": true, "kinetic_energy": "F 88%", "motion": "shifts BF₄ groups"}, {"frequency_cm-1": 178, "symmetry": "E′ (⊥ c)", "relative_intensity": 4, "raman_active": true, "kinetic_energy": "Sr 52%, F 45%"}, {"frequency_cm-1": 179, "symmetry": "A2″ (∥ c)", "relative_intensity": 4, "raman_active": false, "kinetic_energy": "Sr 60%, F 38%"}, {"frequency_cm-1": 294, "symmetry": "E″", "relative_intensity": null, "raman_active": true, "kinetic_energy": "F 100%", "motion": "bends PF₆ groups"}, {"frequency_cm-1": 296, "symmetry": "A2″ (∥ c)", "relative_intensity": 0, "raman_active": false, "kinetic_energy": "F 100%", "motion": "bends PF₆ groups"}, {"frequency_cm-1": 298, "symmetry": "E′ (⊥ c)", "relative_intensity": 0, "raman_active": true, "kinetic_energy": "F 100%", "motion": "bends PF₆ groups"}, {"frequency_cm-1": 299, "symmetry": "A2′", "relative_intensity": null, "raman_active": false, "kinetic_energy": "F 100%", "motion": "bends PF₆ groups"}, {"frequency_cm-1": 311, "symmetry": "A1″", "relative_intensity": null, "raman_active": false, "kinetic_energy": "F 100%", "motion": "bends PF₆ groups"}, {"frequency_cm-1": 312, "symmetry": "E″", "relative_intensity": null, "raman_active": true, "kinetic_energy": "F 100%", "motion": "bends PF₆ groups"}, {"frequency_cm-1": 341, "symmetry": "A1″", "relative_intensity": null, "raman_active": false, "kinetic_energy": "F 100%", "motion": "bends BF₄ groups"}, {"frequency_cm-1": 346, "symmetry": "E″", "relative_intensity": null, "raman_active": true, "kinetic_energy": "F 100%", "motion": "bends BF₄ groups"}, {"frequency_cm-1": 346, "symmetry": "E′ (⊥ c)", "relative_intensity": 0, "raman_active": true, "kinetic_energy": "F 100%", "motion": "bends BF₄ groups"}, {"frequency_cm-1": 354, "symmetry": "A1′", "relative_intensity": null, "raman_active": true, "kinetic_energy": "F 100%", "motion": "bends BF₄ groups"}, {"frequency_cm-1": 441, "symmetry": "E′ (⊥ c)", "relative_intensity": 0, "raman_active": true, "kinetic_energy": "F 100%", "motion": "bends PF₆ groups"}, {"frequency_cm-1": 444, "symmetry": "A1′", "relative_intensity": null, "raman_active": true, "kinetic_energy": "F 100%", "motion": "bends PF₆ groups"}, {"frequency_cm-1": 463, "symmetry": "A2″ (∥ c)", "relative_intensity": 0, "raman_active": false, "kinetic_energy": "F 100%", "motion": "bends PF₆ groups"}, {"frequency_cm-1": 463, "symmetry": "A2′", "relative_intensity": null, "raman_active": false, "kinetic_energy": "F 100%", "motion": "bends PF₆ groups"}, {"frequency_cm-1": 464, "symmetry": "E″", "relative_intensity": null, "raman_active": true, "kinetic_energy": "F 100%", "motion": "bends PF₆ groups"}, {"frequency_cm-1": 464, "symmetry": "E′ (⊥ c)", "relative_intensity": 0, "raman_active": true, "kinetic_energy": "F 100%", "motion": "bends PF₆ groups"}, {"frequency_cm-1": 526, "symmetry": "E″", "relative_intensity": null, "raman_active": true, "kinetic_energy": "F 92%", "motion": "bends BF₄ groups"}, {"frequency_cm-1": 526, "symmetry": "E′ (⊥ c)", "relative_intensity": 0, "raman_active": true, "kinetic_energy": "F 89%", "motion": "bends BF₄ groups"}, {"frequency_cm-1": 528, "symmetry": "A1′", "relative_intensity": null, "raman_active": true, "kinetic_energy": "F 89%", "motion": "bends BF₄ groups"}, {"frequency_cm-1": 531, "symmetry": "A2″ (∥ c)", "relative_intensity": 0, "raman_active": false, "kinetic_energy": "F 89%", "motion": "bends BF₄ groups"}, {"frequency_cm-1": 532, "symmetry": "A2′", "relative_intensity": null, "raman_active": false, "kinetic_energy": "F 90%", "motion": "bends BF₄ groups"}, {"frequency_cm-1": 535, "symmetry": "E′ (⊥ c)", "relative_intensity": 1, "raman_active": true, "kinetic_energy": "F 89%", "motion": "bends BF₄ groups"}, {"frequency_cm-1": 538, "symmetry": "E″", "relative_intensity": null, "raman_active": true, "kinetic_energy": "F 99%", "motion": "stretches P–F antisymmetrically"}, {"frequency_cm-1": 539, "symmetry": "A1′", "relative_intensity": null, "raman_active": true, "kinetic_energy": "F 82%, P 17%", "motion": "bends PF₆ groups"}, {"frequency_cm-1": 543, "symmetry": "E′ (⊥ c)", "relative_intensity": 5, "raman_active": true, "kinetic_energy": "F 83%, P 16%", "motion": "bends PF₆ groups"}, {"frequency_cm-1": 547, "symmetry": "A1″", "relative_intensity": null, "raman_active": false, "kinetic_energy": "F 100%", "motion": "stretches P–F antisymmetrically"}, {"frequency_cm-1": 551, "symmetry": "E″", "relative_intensity": null, "raman_active": true, "kinetic_energy": "F 80%, P 20%", "motion": "bends PF₆ groups"}, {"frequency_cm-1": 554, "symmetry": "A2″ (∥ c)", "relative_intensity": 2, "raman_active": false, "kinetic_energy": "F 81%, P 18%", "motion": "bends PF₆ groups"}, {"frequency_cm-1": 555, "symmetry": "E′ (⊥ c)", "relative_intensity": 0, "raman_active": true, "kinetic_energy": "F 80%, P 19%", "motion": "bends PF₆ groups"}, {"frequency_cm-1": 561, "symmetry": "A2′", "relative_intensity": null, "raman_active": false, "kinetic_energy": "F 84%, P 16%", "motion": "bends PF₆ groups"}, {"frequency_cm-1": 564, "symmetry": "E′ (⊥ c)", "relative_intensity": 1, "raman_active": true, "kinetic_energy": "F 99%", "motion": "stretches P–F antisymmetrically"}, {"frequency_cm-1": 581, "symmetry": "A1′", "relative_intensity": null, "raman_active": true, "kinetic_energy": "F 97%", "motion": "stretches P–F antisymmetrically"}, {"frequency_cm-1": 741, "symmetry": "E′ (⊥ c)", "relative_intensity": 2, "raman_active": true, "kinetic_energy": "F 99%", "motion": "stretches P–F symmetrically"}, {"frequency_cm-1": 742, "symmetry": "A1′", "relative_intensity": null, "raman_active": true, "kinetic_energy": "F 99%", "motion": "stretches P–F symmetrically"}, {"frequency_cm-1": 774, "symmetry": "E″", "relative_intensity": null, "raman_active": true, "kinetic_energy": "P 60%, F 40%", "motion": "stretches P–F antisymmetrically"}, {"frequency_cm-1": 779, "symmetry": "E′ (⊥ c)", "relative_intensity": 58, "raman_active": true, "kinetic_energy": "P 60%, F 40%", "motion": "stretches P–F antisymmetrically"}, {"frequency_cm-1": 793, "symmetry": "A2″ (∥ c)", "relative_intensity": 57, "raman_active": false, "kinetic_energy": "P 61%, F 38%", "motion": "stretches P–F antisymmetrically"}, {"frequency_cm-1": 805, "symmetry": "E′ (⊥ c)", "relative_intensity": 0, "raman_active": true, "kinetic_energy": "F 100%", "motion": "stretches B–F symmetrically"}, {"frequency_cm-1": 808, "symmetry": "A1′", "relative_intensity": null, "raman_active": true, "kinetic_energy": "F 100%", "motion": "stretches B–F symmetrically"}, {"frequency_cm-1": 838, "symmetry": "A2′", "relative_intensity": null, "raman_active": false, "kinetic_energy": "P 58%, F 35%", "motion": "stretches P–F antisymmetrically"}, {"frequency_cm-1": 869, "symmetry": "A1′", "relative_intensity": null, "raman_active": true, "kinetic_energy": "P 56%, F 43%", "motion": "stretches P–F antisymmetrically"}, {"frequency_cm-1": 896, "symmetry": "E′ (⊥ c)", "relative_intensity": 37, "raman_active": true, "kinetic_energy": "P 58%, F 41%", "motion": "stretches P–F antisymmetrically"}, {"frequency_cm-1": 1045, "symmetry": "E″", "relative_intensity": null, "raman_active": true, "kinetic_energy": "B 80%, F 20%", "motion": "stretches B–F antisymmetrically"}, {"frequency_cm-1": 1048, "symmetry": "E′ (⊥ c)", "relative_intensity": 100, "raman_active": true, "kinetic_energy": "B 80%, F 20%", "motion": "stretches B–F antisymmetrically"}, {"frequency_cm-1": 1064, "symmetry": "E′ (⊥ c)", "relative_intensity": 3, "raman_active": true, "kinetic_energy": "B 80%, F 19%", "motion": "stretches B–F antisymmetrically"}, {"frequency_cm-1": 1073, "symmetry": "A2″ (∥ c)", "relative_intensity": 47, "raman_active": false, "kinetic_energy": "B 80%, F 20%", "motion": "stretches B–F antisymmetrically"}, {"frequency_cm-1": 1089, "symmetry": "A2′", "relative_intensity": null, "raman_active": false, "kinetic_energy": "B 73%, F 23%", "motion": "stretches B–F antisymmetrically"}, {"frequency_cm-1": 1127, "symmetry": "A1′", "relative_intensity": null, "raman_active": true, "kinetic_energy": "B 78%, F 22%", "motion": "stretches B–F antisymmetrically"}]}}, "structure": {"cell": {"a": 10.005, "c": 5.909}, "sites": [["Sr", "1a", 0, 0, 0], ["Sr", "2d", "1/3", "2/3", 0.5], ["B", "3g", 0.2485, 0, 0.5], ["P", "3f", 0.5589, 0, 0], ["F", "3f", 0.4006, 0, 0], ["F", "3f", 0.7199, 0, 0], ["F", "6i", 0.1685, 0, 0.3064], ["F", "6k", 0.1312, 0.3955, 0.5], ["F", "12l", 0.1329, 0.6268, 0.1942]], "relaxed_in": "r²SCAN", "starting_structure": "a guess, made by putting other elements into another crystal's structure, and relaxing or resizing it with learned potentials"}, "ground_state": {"method": "r²SCAN", "program": "dft", "energy_above_hull_meV_per_atom": 0, "magnetic_order": "none"}, "notes_on_the_results": {"notes": ["No line or strength counts as a value, since the structure is unstable.", "The Born charges, as means over directions and each element's atoms, are 2.59 for Sr, 2.47 for B, 4.00 for P and −0.91 for F. A line's dipole needn't follow from the mean Born charges, since their principal values run from −1.67 to −0.57 for F.", "An imaginary frequency means that in r²SCAN the crystal would distort along that vibration. Moving the atoms along the vibration at 39i cm⁻¹ would lower the space group to P-6."]}, "run_times": {"this_property": ["r²SCAN DFPT Γ-point phonons, permittivity and Born charges with their ground state (39 atoms, 36 k-points, further k-points of its own for the field's response): 2.2 min on 16 vCPUs (AMD EPYC)."]}}